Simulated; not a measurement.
{"property": "nucleation of a metal on a surface: a small cluster, flat against heaped", "metal": "In", "atoms": 6, "substrate": "hydroxylated monoclinic HfO₂(-111), with 2.3 terminal OH and 2.3 bridging OH per nm²", "series": ["In clusters on hydroxylated monoclinic HfO₂(-111), with 2.3 terminal OH and 2.3 bridging OH per nm², by the number of atoms", "Clusters of 6 atoms on hydroxylated monoclinic HfO₂(-111), with 2.3 terminal OH and 2.3 bridging OH per nm², by the metal", "Clusters of 6 In atoms, by the substrate"], "slab": "The slab was cut from the bulk crystal, with 3 trilayers, of which the lowest is held. Water was split on it, at places that were sought with the learned potential PET-MAD and ranked in r²SCAN+rVV10. Its back has the same ending, which is held too. Its cell has 126 atoms. A terminal OH can lean over to bridge two Hf at almost no change of energy, so an adsorbate can move it. On the like face of ZrO₂ every OH is bridging.", "method": "Plane-wave PAW DFT, with a dipole correction, a 2×2 k-mesh and 0.03 eV of Gaussian smearing, from which the energies are extrapolated to none. r²SCAN+rVV10 (cutoff 570 eV) chose the structures. PBEsol (510 eV) and rev-vdW-DF2 (510 eV) relaxed those again wherever they give a value, with no wider search. All are on r²SCAN+rVV10's lattice. HSE06+D3(BJ) (510 eV) gives single points on r²SCAN+rVV10's structures. In the DFT code each final energy had a search for lower electronic states with collinear spins, which doesn't try every magnetic order. There is no spin–orbit, zero-point or thermal term, and no vibrations were calculated. The free atom is in each method's lowest state, which needn't be the real atom's.", "search": "The learned potentials PET-MAD-S v1.6.0 and PET-OMat-S v1.0.0 (with D3) and a third one relaxed 590 random, grown and altered starts, and any that split or came within 4.3 Å of its periodic image was dropped. r²SCAN+rVV10 at 450 eV on a 1×1 k-mesh shifted off Γ began to relax 24 of their low structures, and went on with 8, of which 3 had the full settings. A potential also chose some of the relaxations' steps, but every structure here ends on DFT's own forces (at most 0.06 eV/Å, or 0.08 in the other relaxed methods).", "definitions": "A cluster is heaped if an atom sits on top of others, or stands over 1.2 Å above one and clearly further from the slab, so an upright one counts. Any other is called flat, and can be tilted, puckered or even three-dimensional. Either may be a saddle. One under which a bond of the slab has parted counts apart, as reacted. Reactions, alloying and defects weren't searched for. But for their difference, the energies are of the lower of flat and heaped, and a positive binding is a gain.", "known_errors": "This method missed our own marks against measurements. In r²SCAN+rVV10, dimers' binding on metals had a median error of 47% (0.09 eV; always guessing the measured median gives 34%), too strong in 6 of 14, with the right sign in 10 of 11 changes over 0.1 eV. Lone atoms' binding, nearly all on metals, had a median error of 26% (0.53 eV; always guessing the measured median gives 15%), too strong in 21 of 26, with the right sign in 48 of 62 changes over 0.1 eV. Whether the flat cluster of six is the lower gave the observed wetting in 50 of 59 pairs, and wrongly said 'wets' in 9 and 'does not wet' in 0, while guessing that metals alone are wetted gets 50. No nitride, silica or passivated face was among these. A search of twice the effort from another seed, on 25 random pairs of this sort, ended over 0.1 eV lower for 8 of 129 structures and as much higher for 1 (by at most 1.2 eV, or 11% of that one's binding against free atoms). It found 6 forms that the first hadn't, and missed 3. With a denser mesh (and a metal one layer thicker) or a wider sheet, the binding per atom of 12 clusters of four against free atoms moved by at most 0.09 eV (2%). Heaped less flat moved by at most 0.11 eV (10% of its mean size), but for one case whose new search missed the lowest heap, by 2.0 eV.", "note": "Its flat form's atoms differ in height by 1.1 Å, so that form isn't a level layer.", "energies_eV": {"heaped less flat, for the whole cluster (positive if flat is lower)": {"r²SCAN+rVV10": -0.44, "PBEsol": -0.45, "rev-vdW-DF2": -0.48, "HSE06+D3(BJ)": -0.41}, "binding per atom, against lone adatoms": {"r²SCAN+rVV10": 0.38, "PBEsol": 0.53, "rev-vdW-DF2": 0.42, "HSE06+D3(BJ)": 0.46}, "binding of the last atom, against a lone adatom": {"r²SCAN+rVV10": 0.54, "PBEsol": 0.86, "rev-vdW-DF2": 0.7}, "binding per atom, against free atoms": {"r²SCAN+rVV10": 2.0, "PBEsol": 1.95, "rev-vdW-DF2": 1.79, "HSE06+D3(BJ)": 1.99}, "binding against two clusters, of 4 and 2 atoms": {"r²SCAN+rVV10": 1.06, "PBEsol": 1.1, "rev-vdW-DF2": 0.95, "HSE06+D3(BJ)": 1.18}, "binding against two clusters, of 3 and 3 atoms": {"r²SCAN+rVV10": 1.02, "PBEsol": 1.34, "rev-vdW-DF2": 1.14}}, "agreement_on_the_sign": {"heaped less flat, for the whole cluster (positive if flat is lower)": "all 4 methods agree", "binding per atom, against lone adatoms": "all 4 methods agree"}, "structures_in_r²SCAN+rVV10": {"surface_cell_ang": [[11.87, 0.0], [-4.94, 11.03]], "flat": {"shape": "planar", "raised_atoms": 0, "distances_between_neighbours_ang": [2.88, 2.96, 2.97, 3.01, 3.03, 3.1, 3.11, 3.25], "each_atom's_nearest_in_the_slab_ang": ["O 2.35, O 2.50", "O 2.42, H 2.70", "O 2.45, O 2.48", "O 2.80, H 2.83", "H 2.85, O 3.03", "O 2.36"], "heights_over_the_clean_slab's_highest_atom_but_H_ang": [1.12, 1.12, 0.94, 2.05, 1.98, 1.64], "largest_move_of_a_slab_atom_but_H_ang": 0.92, "bader_charge_e": 0.69, "atoms'_Hirshfeld_moments_muB": [0.0, 0.0, 0.0, 0.0, 0.0, 0.0], "moment_of_the_cell_muB": 0.0, "highest_filled_and_lowest_empty_level_on_the_mesh_from_the_vacuum_eV": [-4.05, -3.3], "binding_within_the_cluster_lifted_off_and_frozen_eV": 8.24, "binding_of_that_frozen_cluster_to_the_slab_eV": 3.3, "distance_to_its_periodic_image_ang": 4.8, "atoms_from_its_middle_ang": ["In -0.82 2.86 -0.36", "In -1.58 0.00 -0.35", "In -1.11 -4.70 -0.53", "In 2.06 3.52 0.58", "In 0.09 -2.20 0.50", "In 1.36 0.52 0.16"], "nearest_slab_atoms_ang": ["O -2.68 3.87 -1.39", "O 2.75 -0.54 -1.42", "O -1.51 -0.35 -2.74", "O -1.26 -4.10 -2.91", "O -3.37 -4.14 -1.40", "O -0.60 3.29 -2.81", "H -3.82 1.06 -1.41", "O 2.03 4.38 -2.09", "H 3.64 -0.60 -1.05", "H 2.59 5.09 -1.72", "H 1.93 -2.31 -1.67", "H -3.44 4.20 -0.89", "O 1.39 -3.00 -2.11", "H -4.05 -3.87 -0.78", "Hf -0.88 -6.16 -3.34", "O -4.34 0.62 -2.11", "Hf -0.21 1.24 -3.27"]}, "heaped": {"shape": "three-dimensional", "raised_atoms": 2, "distances_between_neighbours_ang": [2.8, 2.91, 2.93, 3.0, 3.01, 3.05, 3.25, 3.59], "each_atom's_nearest_in_the_slab_ang": ["O 2.43, O 2.45", "O 2.64", "O 2.34", "O 3.77", "H 2.94, O 3.06", "O 2.39, O 2.41"], "heights_over_the_clean_slab's_highest_atom_but_H_ang": [0.95, 1.23, 1.46, 2.94, 2.34, 1.01], "largest_move_of_a_slab_atom_but_H_ang": 0.46, "bader_charge_e": 0.65, "atoms'_Hirshfeld_moments_muB": [0.0, 0.0, 0.0, 0.0, 0.0, 0.0], "moment_of_the_cell_muB": 0.0, "highest_filled_and_lowest_empty_level_on_the_mesh_from_the_vacuum_eV": [-4.27, -3.25], "binding_within_the_cluster_lifted_off_and_frozen_eV": 8.35, "binding_of_that_frozen_cluster_to_the_slab_eV": 3.63, "distance_to_its_periodic_image_ang": 6.4, "atoms_from_its_middle_ang": ["In 0.63 3.64 -0.71", "In -0.21 -1.28 -0.43", "In 2.15 0.43 -0.19", "In 0.02 1.48 1.28", "In -2.55 0.04 0.69", "In -0.03 -4.31 -0.64"], "nearest_slab_atoms_ang": ["O 3.93 -0.30 -1.54", "O -0.09 -4.21 -3.04", "O -2.25 -4.23 -1.57", "O 0.56 3.14 -3.08", "O -1.62 3.27 -1.61", "O -0.30 -0.38 -2.91", "H 4.77 -0.33 -1.08", "H -2.52 1.39 -1.92", "H -2.93 -3.85 -1.01", "H -2.35 3.59 -1.06", "O -3.07 0.66 -2.27", "Hf 1.48 5.17 -3.25", "O 3.25 4.29 -2.31", "Hf 0.84 -2.20 -3.26", "O 2.56 -3.12 -2.30"]}}, "states_in_HSE06+D3(BJ)": {"flat": {"moment_of_the_cell_muB": 0.0, "highest_filled_and_lowest_empty_level_on_the_mesh_from_the_vacuum_eV": [-4.09, -3.03]}, "heaped": {"moment_of_the_cell_muB": 0.0, "highest_filled_and_lowest_empty_level_on_the_mesh_from_the_vacuum_eV": [-4.29, -2.99]}, "clean slab": {"band_edges_from_the_vacuum_on_a_2x2_mesh_through_Gamma_eV": [-7.74, -1.76]}, "D3's_part_of_heaped_less_flat_which_can_jump_with_coordination_eV": 0.12}, "lone_adatom": {"binding_against_the_free_atom_eV": {"r²SCAN+rVV10": 1.61, "PBEsol": 1.41, "rev-vdW-DF2": 1.37, "HSE06+D3(BJ)": 1.53}, "in_r²SCAN+rVV10": {"each_atom's_nearest_in_the_slab_ang": ["O 2.39, O 2.44"], "heights_over_the_clean_slab's_highest_atom_but_H_ang": [0.97], "largest_move_of_a_slab_atom_but_H_ang": 0.35, "bader_charge_e": 0.35, "atoms'_Hirshfeld_moments_muB": [0.4], "moment_of_the_cell_muB": 1.0, "highest_filled_and_lowest_empty_level_on_the_mesh_from_the_vacuum_eV": [-3.66, -2.4]}}, "free_atom's_unpaired_electrons": {"r²SCAN+rVV10": 1.0, "PBEsol": 1.0, "rev-vdW-DF2": 1.0, "HSE06+D3(BJ)": 1.0}, "clean_slab_in_r²SCAN+rVV10": {"band_edges_from_the_vacuum_on_a_2x2_mesh_through_Gamma_eV": [-7.01, -2.15]}, "other_runs": "Those of the lone adatom, the clean slab and the other references are in this pair's record of two atoms, and each smaller cluster's in its own.", "run_times": ["relaxations with a learned potential, and not DFT, 5 runs (132 atoms): 1 to 47 s each on one shared H100.", "search for a cluster's structures on the learned potential PET-MAD-S v1.6.0 (132 atoms): 1,672 s on 8 vCPUs (AMD EPYC).", "search for a cluster's structures on the learned potential PET-OMat-S v1.0.0 (132 atoms): 1,010 s on 8 vCPUs (AMD EPYC).", "r²SCAN+rVV10 points of a first look at a cluster, in the DFT code, 8 runs (132 atoms): 14 to 22 s each on one H100.", "r²SCAN+rVV10 points of a first look at a cluster (first steps chosen on PET-MAD-S v1.6.0, corrected to them), in the DFT code, 6 runs (132 atoms): 24 to 40 s each on one H100.", "r²SCAN+rVV10 points of a first look at a cluster (first steps chosen on PET-OMat-S v1.0.0, corrected to them), in the DFT code, 10 runs (132 atoms): 21 to 46 s each on one H100.", "r²SCAN+rVV10 points that relax a cluster (first steps chosen on PET-MAD-S v1.6.0, corrected to them), in the DFT code, 2 runs (132 atoms): 23 to 28 s each on one H100.", "r²SCAN+rVV10 points that relax a cluster (first steps chosen on PET-OMat-S v1.0.0, corrected to them), in the DFT code, 4 runs (132 atoms): 28 to 42 s each on one H100.", "r²SCAN+rVV10 points that relax a cluster, in the DFT code, 2 runs (132 atoms): 11 to 13 s each on one H100.", "r²SCAN+rVV10 points that relax a cluster, with the search for lower states, in the DFT code (132 atoms): 63 s on one H100.", "r²SCAN+rVV10 points that relax a cluster, with the search for lower states (first steps chosen on PET-MAD-S v1.6.0, corrected to them), in the DFT code (132 atoms): 71 s on one H100.", "r²SCAN+rVV10 points that relax a cluster, with the search for lower states (first steps chosen on PET-OMat-S v1.0.0, corrected to them), in the DFT code (132 atoms): 58 s on one H100.", "PBEsol points that relax a cluster, with the search for lower states (first steps chosen on PET-MAD-S v1.6.0, corrected to them), in the DFT code (132 atoms): 42 s on one H100.", "rev-vdW-DF2 points that relax a cluster, with the search for lower states (first steps chosen on PET-MAD-S v1.6.0, corrected to them), in the DFT code (132 atoms): 49 s on one H100.", "HSE06+D3(BJ) single point of a cluster on its slab, with the search for lower states, in the DFT code, 2 runs (132 atoms): 117 to 121 s each on one H100.", "r²SCAN+rVV10 single points of a cluster lifted off its slab, with the search for lower states, in the DFT code, 2 runs (6 atoms): 15 to 18 s each on one H100.", "PBEsol points that relax a cluster, with the search for lower states (first steps chosen on PET-OMat-S v1.0.0, corrected to them), in the DFT code (132 atoms): 41 s on one H100.", "rev-vdW-DF2 points that relax a cluster, with the search for lower states (first steps chosen on PET-OMat-S v1.0.0, corrected to them), in the DFT code (132 atoms): 54 s on one H100."]}